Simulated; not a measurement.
{"property": "local vibrational modes of a defect", "host": "diamond", "formula": "C", "defect": "Mg on a site of C paired with O on a site of C", "symbol": "Mg_C–O_C", "charge": "-2", "space_group_of_the_host": "Fd-3m", "series": ["Local modes of O on a site of C paired with another defect, in diamond", "Local modes of Mg_C–O_C in diamond, by charge", "Local modes of Mg_C–O_C(-2) across hosts"], "method": "Every value is calculated by DFT, and not measured, in the plane-wave PAW program VASP 6.6.1, and is in the meta-GGA r²SCAN unless it's under another method's name. The cell has 96 sites, on the lattice of r²SCAN in our DFT code, with one mean-value k-point, a cutoff of 500 eV and the PAW files C_GW_new, Mg and O_GW_new. Its charge has a uniform background, and its forces no correction for that. Each run began with a rough one in PBEsol, from neutral atoms, whose mismatch in charge can set off a BRMIX warning there. The form and spin that it starts from were the lowest at this charge in HSE06, in a search of many sites, shapes and spins in our DFT code, on an earlier build, in which this charge is stable for some Fermi levels. That leaves out states whose carrier spreads into the host's bands. Such a search misses a lower form in about 4% of cases. r²SCAN relaxed that start, and moved the light atom (O#1) by ±0.02 Å along three axes. The other force constants began as the perfect supercell's in r²SCAN, with guessed springs for new bonds. Those that a local mode needs were then calculated, by further moves along it, until at least 95% of it lay along calculated moves. That analysis is by our own code. To compare methods, the screened hybrid HSE06 and the GGAs PBEsol and RPBE were each set to relax the defect in that cell, and to move one light atom there along its stiffest axis. All keep that one lattice. Each method's own would change its values. There is no dispersion term, spin–orbit coupling, temperature or zero-point expansion of the lattice.", "lab_check": "For modes of heavier atoms, r²SCAN passed a check against 45 measured lines in semiconductors, with none in an oxide. It found no mode for one. Its harmonic values of the rest were 2.0% off on average and 9% at worst, and its changes between defects in one host were 8% off, with the right sign in 269 of the 270 that were over 3%. HSE06 was about 2% off, and PBEsol and RPBE 3 to 4% too low. Over both H and heavier atoms, 45 isotope shifts were 4.6% off. Most of the measured lines were read in abstracts, reviews and tables, and no mode in a gap of the host's bands was among them.", "known_error": "In 95 defects in oxides, nitrides and other crystals with wide gaps, a cell of about twice this size changed local modes by 0.5% on average and 2.6% at most, but for one that relaxed otherwise. A 2×2×2 k-mesh changed those of about 120 defects by 0.2% on average and 3% at most. Harder PAW files at 950 eV changed 115 defects' modes by 0.5% on average and 7% at most. Moving every atom changed three defects' by at most 0.2%. A mode near a band's edge can count as local in one cell and not in another, and one can be missed if it's weakly localised, above all in a gap, or if it lies mostly on a displaced neighbour. Under 1,000 cm⁻¹ HSE06's values, which come from its forces, are now and then rough. ", "definitions": "A local mode here lies outside the perfect crystal's phonon bands (over 1% above their top, or in a gap and 2.5% clear of them), and has at least 30% of its kinetic energy on the light atoms and their neighbours. The defect's other atoms may have modes of their own, which are given apart, and only where they were calculated and lie over 2% above the bands. The point group is that of the atoms within about 3 Å of the defect, to 0.05 Å. Modes that it makes degenerate are given as one, at their mean, since the cell's shape and its k-points can split them, and can lower the point group too. Wavenumbers are harmonic unless they're called anharmonic, and are for each element's commonest isotope. Whether a mode shows in infrared absorption or Raman scattering isn't calculated. A light atom's force constants and own wavenumbers are with every other atom held, along its three principal axes, and aren't lines of a spectrum. Its quartiles are those of the wavenumbers among which its kinetic energy along that axis is shared once all atoms move. Inside the host's bands these are rough, since they rest mostly on the perfect crystal's force constants, and are no sharp lines. A small v is a vacancy.", "structure_in_r²SCAN": {"shape": "One Mg lies 0.42 Å from a 4-fold site of C, with 1 O at 1.71 Å and 10 C at 1.84 to 2.58 Å. One O lies 0.60 Å from a 4-fold site of C, with 2 C at 1.37 to 1.38 Å and 1 Mg at 1.71 Å. Those two atoms are 1.71 Å apart.", "point_group": "Cs", "atoms_Å": {"O#1": "0.000 0.000 0.000", "C#2": "0.907 -0.487 -0.906", "C#3": "-0.911 -0.474 0.916", "Mg#4": "-0.591 1.502 -0.573"}, "largest_force_left_eV/Å": 0.01}, "electrons_in_r²SCAN": {"net_spin_μB": 0, "least_gap_within_one_spin_at_the_k_point_eV": 2.5, "energies_of_other_net_spins_above_it_unrelaxed_eV": {"2 μB": 2.57}}, "top_of_the_host's_phonon_bands_in_r²SCAN": "1349 cm⁻¹, from the force constants of a perfect cell of 216 sites.", "local_modes": "In r²SCAN none was found about O#1, whose motion is shared among the host's own modes, or only weakly localised.", "light_atoms_in_r²SCAN": [{"atom": "O#1", "neighbours_Å": {"C#2": 1.371, "C#3": 1.376, "Mg#4": 1.713}, "principal_axes": [{"axis": "0.73 -0.30 -0.62", "force_constant_eV/Å²": 55.5, "own_wavenumber_cm⁻¹": 971, "quartiles_cm⁻¹": [510, 1010, 1250]}, {"axis": "0.04 0.92 -0.40", "force_constant_eV/Å²": 52.2, "own_wavenumber_cm⁻¹": 942, "quartiles_cm⁻¹": [430, 1030, 1160]}, {"axis": "-0.69 -0.26 -0.68", "force_constant_eV/Å²": 12.2, "own_wavenumber_cm⁻¹": 455, "quartiles_cm⁻¹": [310, 310, 420]}]}], "own_wavenumber_of_O#1_along_its_stiffest_axis": {"by_method_cm⁻¹": {"r²SCAN": 971, "HSE06": 1007, "PBEsol": 957, "RPBE": 946}, "methods'_range_as_%_of_their_mean": 6.3}, "bonds_by_method_Å": {"mean from O#1 to C#2 and C#3": {"r²SCAN": 1.374, "HSE06": 1.368, "PBEsol": 1.378, "RPBE": 1.382}}, "host_crystal": {"primitive_cell_Å": ["0.0000 1.7799 -1.7799", "-1.7799 -1.7799 0.0000", "0.0000 1.7799 1.7799"], "supercell_matrices": {"96 sites": [[2, 4, 4], [0, 4, 1], [-2, 0, 3]]}}, "run_times": ["r²SCAN relaxation, force constants and local modes, in VASP, in the small cell (96 atoms): 725 s on 16 vCPUs (AMD EPYC).", "HSE06 relaxation and displacements, in VASP, in the small cell (96 atoms): 612 s on 16 vCPUs (Intel Xeon).", "PBEsol relaxation and displacements, in VASP, in the small cell (96 atoms): 168 s on 16 vCPUs (AMD EPYC).", "RPBE relaxation and displacements, in VASP, in the small cell (96 atoms): 223 s on 16 vCPUs (AMD EPYC).", "r²SCAN single point at another spin, in VASP, in the small cell (96 atoms): 197 s on 16 vCPUs (Intel Xeon)."]}